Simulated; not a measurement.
{"material": "amorphous Al₅₁Y₃₀Si₁₉ oxide", "family": "silicate, aluminate and oxynitride glasses", "design": {"Al": 51, "Mg": 0, "Sr": 0, "La": 0, "Y": 30, "Sc": 0, "Ta": 0, "Ti": 0, "nitrogen": 0}, "nominal_atomic_percent": {"Al": 19.65, "Y": 11.56, "Si": 7.32, "O": 61.46}, "method": "One small cell of this glass, which a learned potential quenched from the melt. r²SCAN in the DFT code relaxed the atoms without spin, in a cell whose volume the potential had set, and HSE06 was run on the result. A gap lies between a cell's highest filled and lowest empty levels at Γ, so tail and defect states count. The formation energy is from the elements' crystals and O₂ and N₂ molecules, with no correction. The quench is many orders of magnitude faster than any real melt's, and the glass has no hydrogen or pores, so a deposited film may be denser or lighter. This composition may crystallise or unmix when it is really melted.", "check_against_measurements": "None of these values has been checked against measurements.", "atoms_in_the_cell": {"Al": 16, "O": 49, "Si": 5, "Y": 10}, "shows_crystalline_order": false, "formation_energy_ev_per_atom": -3.305, "r2scan_gap_ev": 4.42, "hse06_gap_ev": 5.467, "relaxation": {"converged": true, "steps": 9, "energy_change_ev": -0.06, "largest_force_left_ev_per_angstrom": 0.039}, "structure_from_the_learned_potential": {"cubic_cell_side_angstrom": 10.086, "positions_angstrom": {"Al": [[4.113, 8.283, 5.462], [9.567, 3.507, 3.87], [2.96, 1.918, 9.766], [5.322, 2.321, 4.405], [5.994, 1.477, 9.394], [0.13, 0.069, 6.964], [8.658, 6.68, 4.079], [5.447, 8.701, 8.06], [2.155, 5.373, 1.969], [2.943, 7.963, 2.733], [0.545, 3.179, 0.784], [9.44, 6.061, 0.4], [6.115, 6.429, 5.683], [6.298, 3.59, 7.042], [8.565, 9.677, 9.658], [3.315, 4.488, 7.874]], "O": [[9.537, 2.939, 9.503], [4.613, 2.096, 0.084], [4.604, 8.758, 2.454], [0.955, 8.602, 6.94], [8.815, 4.995, 3.623], [7.477, 8.386, 9.164], [4.39, 6.536, 5.32], [5.567, 0.388, 8.094], [8.329, 2.263, 4.237], [2.719, 3.895, 2.65], [2.714, 8.611, 4.429], [3.932, 5.605, 8.996], [0.968, 3.39, 4.75], [1.339, 1.278, 6.561], [9.92, 10.076, 8.71], [0.723, 4.996, 0.956], [9.896, 2.782, 2.312], [4.522, 3.602, 6.955], [8.255, 6.545, 1.588], [6.408, 2.131, 5.886], [6.849, 2.969, 8.665], [1.811, 1.994, 0.971], [3.841, 8.751, 7.121], [9.24, 6.674, 5.772], [1.635, 8.737, 1.767], [5.435, 4.011, 4.005], [10.062, 7.158, 9.29], [2.357, 3.208, 8.633], [3.621, 2.055, 4.785], [6.358, 7.728, 6.882], [9.879, 7.841, 3.501], [7.105, 9.31, 2.893], [4.843, 7.985, 9.63], [8.665, 0.419, 6.19], [2.727, 0.441, 8.873], [6.893, 6.689, 4.118], [2.135, 5.112, 6.65], [0.181, 0.372, 3.22], [5.756, 1.249, 3.095], [9.178, 9.304, 1.223], [8.651, 3.051, 6.685], [8.313, 5.152, 9.339], [3.074, 6.697, 1.131], [2.25, 6.338, 3.448], [6.827, 5.2, 6.718], [5.224, 9.545, 4.93], [5.579, 6.049, 1.077], [7.507, 3.342, 1.105], [7.346, 0.735, 0.177]], "Si": [[8.063, 1.841, 5.793], [5.607, 9.711, 3.377], [8.034, 3.57, 9.672], [0.178, 9.044, 2.456], [4.367, 6.524, 0.121]], "Y": [[6.8, 4.919, 2.54], [8.28, 6.806, 7.723], [8.14, 1.21, 2.248], [6.718, 8.018, 1.155], [0.705, 3.276, 7.028], [3.574, 0.915, 6.883], [1.632, 8.684, 9.095], [3.341, 4.536, 4.702], [1.24, 7.148, 5.418], [1.893, 1.857, 3.243]]}}, "structure_relaxed_by_dft": {"cubic_cell_side_angstrom": 10.086, "positions_angstrom": {"Al": [[4.112, 8.278, 5.465], [9.568, 3.538, 3.864], [2.959, 1.92, 9.774], [5.319, 2.33, 4.408], [5.987, 1.472, 9.409], [0.131, 0.085, 6.93], [8.641, 6.694, 4.097], [5.495, 8.701, 8.065], [2.151, 5.377, 1.959], [2.938, 7.968, 2.748], [0.565, 3.167, 0.778], [9.446, 6.057, 0.379], [6.102, 6.408, 5.668], [6.276, 3.579, 7.064], [8.56, 9.68, 9.645], [3.308, 4.479, 7.898]], "O": [[9.528, 2.893, 9.526], [4.611, 2.118, 0.075], [4.604, 8.757, 2.478], [0.978, 8.628, 6.919], [8.811, 5.02, 3.607], [7.451, 8.408, 9.138], [4.382, 6.535, 5.307], [5.568, 0.391, 8.103], [8.304, 2.303, 4.222], [2.74, 3.898, 2.621], [2.704, 8.612, 4.447], [3.97, 5.611, 8.98], [0.972, 3.422, 4.752], [1.339, 1.3, 6.551], [9.912, 10.077, 8.683], [0.724, 4.987, 0.943], [9.935, 2.786, 2.328], [4.505, 3.55, 7.008], [8.247, 6.544, 1.551], [6.411, 2.135, 5.895], [6.857, 2.96, 8.681], [1.812, 1.963, 0.983], [3.859, 8.734, 7.131], [9.244, 6.666, 5.783], [1.63, 8.746, 1.778], [5.441, 4.023, 4.031], [10.059, 7.165, 9.278], [2.32, 3.236, 8.68], [3.615, 2.076, 4.781], [6.366, 7.704, 6.869], [9.874, 7.831, 3.496], [7.11, 9.304, 2.903], [4.856, 7.991, 9.634], [8.666, 0.428, 6.151], [2.724, 0.45, 8.864], [6.883, 6.685, 4.109], [2.151, 5.108, 6.65], [0.151, 0.358, 3.233], [5.759, 1.245, 3.11], [9.176, 9.299, 1.215], [8.672, 3.053, 6.676], [8.336, 5.127, 9.322], [3.068, 6.702, 1.107], [2.246, 6.338, 3.44], [6.808, 5.177, 6.701], [5.217, 9.547, 4.942], [5.573, 6.062, 1.087], [7.527, 3.35, 1.124], [7.336, 0.721, 0.2]], "Si": [[8.067, 1.864, 5.781], [5.617, 9.706, 3.392], [8.041, 3.557, 9.684], [0.17, 9.037, 2.455], [4.373, 6.534, 0.111]], "Y": [[6.793, 4.917, 2.537], [8.249, 6.793, 7.727], [8.166, 1.185, 2.269], [6.721, 8.021, 1.15], [0.708, 3.283, 7.034], [3.592, 0.891, 6.885], [1.624, 8.696, 9.068], [3.333, 4.528, 4.68], [1.242, 7.126, 5.433], [1.878, 1.867, 3.25]]}}, "run_times": ["a learned potential's quench at 7 K/ps in LAMMPS, 4 melts to a run, 4 runs (397 atoms): 3,130 to 3,372 s each on 4 vCPUs (AMD EPYC).", "a learned potential's quench of 6 small cells in LAMMPS (78 atoms): 243 s on 4 vCPUs (AMD EPYC).", "r²SCAN relaxation, 6 runs (78 to 83 atoms): 14 to 57 s each on 16 vCPUs (AMD EPYC).", "r²SCAN single point, 6 runs (78 to 83 atoms): 6 to 12 s each on 16 vCPUs (AMD EPYC, Intel Xeon).", "HSE06 single point, 6 runs (78 to 83 atoms): 11 to 18 s each on 16 vCPUs (AMD EPYC, Intel Xeon)."]}